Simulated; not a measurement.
{"property": "how strain changes a point defect's energies", "host": "anatase TiO2", "formula": "TiO2", "defect": "N on a site of O paired with an interstitial H", "symbol": "N_O–H_i", "method": "Plane-wave PAW DFT, in a supercell of 162 sites with one k-point away from Γ, Gaussian smearing of 0.01 eV and no symmetry, at 0 K and without vibrations, dispersion or spin–orbit coupling. Each charge starts from its own lowest site, structure and spin, which a search of many sites, rebonded shapes and random moves had found in r²SCAN and HSE06, without strain and with an older build. HSE06 relaxed the atoms to 0.005 eV/Å without strain, and to 0.01 at each strain of the series. DD-r²SCAN and r²SCAN each moved the atoms again, without strain. Each method has its own lattice and elastic constants, and its cutoff's middle is 510 eV in HSE06, 570 eV in DD-r²SCAN and 570 eV in r²SCAN. DD-r²SCAN is a dielectric-dependent global hybrid on r²SCAN, whose 16.6% of exact exchange is the inverse of r²SCAN's optical permittivity. Each relaxed cell was searched for lower electronic states. A strained one starts from the unstrained structure and magnetic order, so another form may come lower under strain. Dipoles come from the stress less the perfect supercell's, averaged over the defect's own symmetry.", "known_error": "Against measurements, and as a share of their mean size, HSE06 missed the volumes of 12 dopants in Si, Ge, GaAs and diamond by 20% on average, the pressure shifts of 16 levels in Si, Ge, GaAs and InP by 19%, and the traceless dipoles of 6 defects in Si and diamond by 26%, with every clear sign right. Most of those levels' shifts are largely the band's own. No other host was checked, and so no oxide or nitride.", "definitions": "Strain and stress are positive in tension. The conventional cell's a lies along x and its b in the plane of x and y, and tensors are listed as xx, yy, zz, yz, xz and xy. The elastic dipole is minus the formation energy's slope in the strain, with the atoms' chemical potentials fixed. The relaxation volume is that energy's slope in the pressure, where 1 Å³ is 6.24 meV/GPa. It's the crystal's change of volume at a fixed number of sites. An atom's listed neighbours are only its nearest, and may leave out bonds that are over about a tenth longer. Under biaxial strain the crystal is a film on the named plane with a free face, and under uniaxial stress a bar along the named direction with free sides, both by linear elasticity. Slopes are for the printed orientation under each equivalent plane or direction. The series takes at each sign the one that lowers the energy most, as if the defect could turn. The values hold only for the printed form and its copies under the host's symmetry. Any form on an unlike site or along an unlike bond wasn't strained, though it can lie close in energy and have slopes of the other sign.", "notes": ["This host's static permittivity grows quickly under tension, and its inverse is extrapolated linearly, so charged states' values there are less sure.", "By the search it can also take the charge +6 and +8, at which it wasn't strained."], "host_crystal": {"space_group": "I4_1/amd", "a_b_c_Å": {"HSE06": [3.759, 3.759, 9.586], "DD-r²SCAN": [3.758, 3.758, 9.541], "r²SCAN": [3.777, 3.777, 9.581]}, "volume_per_atom_Å3": {"HSE06": 11.29, "DD-r²SCAN": 11.23, "r²SCAN": 11.39}, "bulk_modulus_GPa": {"HSE06": 201, "DD-r²SCAN": 204, "r²SCAN": 189}, "elastic_constants_in_HSE06_GPa": {"C11": 371, "C12": 164, "C13": 159, "C33": 227, "C44": 53, "C66": 67}, "band_gap_eV": {"HSE06": 3.71, "DD-r²SCAN": 4.0, "r²SCAN": 2.52}, "gap_under_pressure_meV_per_GPa": {"HSE06": -1.3, "DD-r²SCAN": -1.5, "r²SCAN": -3.4}}, "states": [{"charge": 0, "net_spin_μB": 0, "structure_in_HSE06": {"point_group_within_0.1_Å": "m", "in_words": "One N has 1 H at 1.02 Å and 3 Ti at 1.99 to 2.04 Å, and lies 0.31 Å from a site of O, which in the perfect crystal has 3 neighbours at a mean 1.94 Å. One H lies between the sites, with 1 N at 1.02 Å.", "nearest_atoms_Å": ["N -0.51 0.00 -0.04", "H 0.51 0.00 0.04", "Ti -0.84 -1.93 0.35", "Ti -0.84 1.93 0.35", "Ti -0.82 0.00 -2.06"]}, "Bader_charges_and_volumes_in_HSE06": "N -1.46 e and 13.4 Å³; H +0.42 e and 2.5 Å³; the perfect host's O -1.23 e and 13.6 Å³; the perfect host's Ti +2.45 e and 6.8 Å³", "elastic_dipole_eV": {"HSE06": [2.2, 5.2, 2.6, 0.0, 0.9, 0.0], "DD-r²SCAN": [2.1, 5.4, 2.6, 0.0, 0.8, 0.0], "r²SCAN": [1.9, 4.9, 2.4, 0.0, 0.8, 0.0]}, "relaxation_volume_Å3": {"HSE06": 2.4, "DD-r²SCAN": 2.4, "r²SCAN": 2.3}, "slopes_of_the_formation_energy": {"meV_per_%_of_biaxial_strain": {"(0 0 1)": {"HSE06": -38, "DD-r²SCAN": -38, "r²SCAN": -34}}, "meV_per_%_of_strain_under_uniaxial_stress": {"[1 0 0]": {"HSE06": 3, "DD-r²SCAN": 4, "r²SCAN": 4}, "[0 1 0]": {"HSE06": -33, "DD-r²SCAN": -35, "r²SCAN": -31}}}}], "agreement_of_the_methods": "Each of the defect's volumes and slopes has 3 methods. Of the 3 that aren't close to zero, they agree on every sign, and their range is a median 10% of the largest size.", "series_in_HSE06": {"hydrostatic_pressure": {"volume_change_%": [-1.5, 0.0, 1.5], "pressure_GPa": [3.09, 0.0, -2.93], "band_gap_eV": [3.703, 3.708, 3.711], "charge_0": {"change_in_formation_energy_meV": [45, 0, -46], "mean_distance_from_N_to_its_1_nearest_H_Å": [1.022, 1.022, 1.023], "mean_distance_from_H_to_its_1_nearest_N_Å": [1.022, 1.022, 1.023]}}, "biaxial_strain_on_(0 0 1)": {"strain_%": [-2.0, -1.0, 0.0, 1.0, 2.0], "stress_GPa": [-6.25, -3.12, 0.0, 3.17, 6.36], "volume_change_per_unit_strain": 0.6, "band_gap_eV": [3.934, 3.819, 3.708, 3.61, 3.522], "charge_0": {"change_in_formation_energy_meV": [60, 34, 0, -40, -84], "mean_distance_from_N_to_its_1_nearest_H_Å": [1.023, 1.022, 1.022, 1.023, 1.023], "mean_distance_from_H_to_its_1_nearest_N_Å": [1.023, 1.022, 1.022, 1.023, 1.023]}}, "uniaxial_stress_along_[1 0 0]_unless_another_is_named": {"strain_%": [-1.0, 0.0, 1.0], "stress_GPa": [-2.52, 0.0, 2.47], "volume_change_per_unit_strain": 0.24, "band_gap_eV": [3.755, 3.708, 3.671], "charge_0": {"direction": ["[1 0 0]", null, "[0 1 0]"], "change_in_formation_energy_meV": [-3, 0, -34], "mean_distance_from_N_to_its_1_nearest_H_Å": [1.023, 1.022, 1.023], "mean_distance_from_H_to_its_1_nearest_N_Å": [1.023, 1.022, 1.023]}}}, "run_times": ["HSE06 relaxation and search for lower states of the perfect supercell, in the DFT code (162 atoms): 39 s on one H200.", "HSE06 relaxation and search for lower states, in the DFT code (163 atoms): 40 s on one H200.", "HSE06 relaxations and searches for lower states under strain of the perfect supercell, in the DFT code, 3 runs (162 atoms): 61 to 113 s each on one H200.", "HSE06 relaxations and searches for lower states under strain of the perfect supercell, in the DFT code (162 atoms): 71 s on one H100.", "HSE06 relaxations and searches for lower states under strain, in the DFT code (163 atoms): 261 s on one H200.", "DD-r²SCAN relaxation and search for lower states of the perfect supercell, in the DFT code (162 atoms): 51 s on one H200.", "DD-r²SCAN relaxation and search for lower states, in the DFT code (163 atoms): 65 s on one H200.", "r²SCAN relaxation and search for lower states of the perfect supercell, in the DFT code (162 atoms): 199 s on 8 vCPUs (AMD EPYC).", "r²SCAN relaxation and search for lower states, in the DFT code (163 atoms): 327 s on 8 vCPUs (Intel Xeon)."]}